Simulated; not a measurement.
{"material": "F-43m InAs(110) on Fm-3m CaF₂(110)", "family": "junctions of semiconductors and insulators", "design": {"substrate": "CaF2", "film": "InAs", "fit": 1}, "method": "One abrupt interface between two stoichiometric slabs in vacuum, at 0 K, with the film strained to the substrate. Indices are on the axes of each space group's standard setting. Each crystal was relaxed beforehand in r²SCAN+rVV10 in VASP. The learned potential PET-MAD ranked its faces and endings, and with D3 chose the arrangement, and but for magnetic metals and some other magnets set the film's thinning and inner displacements and each slab's far face, which DFT holds as they are. r²SCAN+rVV10 in our DFT code (PAW, 480 eV, dipole correction) relaxed up to 6 Å on each side of the interface, and the same atoms of each slab alone, for up to three pairs of endings. The values are those of the pair with the highest work of separation less the cost of its two cuts, which is the potential's less what the bare slabs gain in DFT. Band edges are those of the unstrained bulk crystals in HSE06, plus any spin–orbit shift from r²SCAN in VASP, lined up by the atoms' potentials in each slab's middle, and followed to the interface along any field there.", "check_against_measurements": {"summary": "The valence offsets were compared with published measurements on 103 pairs, whatever face was measured, and the conduction offsets on 40, many of them derived from measured gaps. They were 0.91 and 0.93 eV off (root mean square). Half of the valence offsets were within 0.38 eV, but 19 missed by over 1 eV, and the worst by 3.9 eV. Sorted afterwards, those with a face that is said to be made neutral by a partly filled plane, or with a warning of a field, did no better than predicting no change, and those with a gap of over 6 eV were about 1.2 eV off. The work and the dipole are unchecked. About a fifth of the library was added after this comparison: most of its magnets, ordered alloys and semimetals, every crystal of over 24 atoms, and those with Pr, Nd or a noble gas.", "properties": {"valence offset": {"bar": "missed, with a mean error in a change of 0.92 eV, against a bar of 0.35 and 1.76 for predicting no change", "least_change_taken_as_resolved": "0.95 eV"}, "conduction offset": {"bar": "missed, with a mean error in a change of 0.70 eV, against a bar of 0.35 and 1.42 for predicting no change", "least_change_taken_as_resolved": "0.95 eV"}}}, "known_limit": "Our DFT code often warns that a k-mesh, which is shifted off Γ, lacks the crystal's symmetry. For 107 bulk crystals with that warning, the HSE06 gaps were within 0.1 eV of VASP's. Its effect on the slabs is untested.", "warnings": ["Nothing tests how far the two crystals would react in time, or whether this interface could be grown. Other faces, endings or oxygen contents can give very different values."], "caution": "Some of these results are doubtful; see the notes after them.", "substrate": {"formula": "CaF2", "space_group": "Fm-3m", "lattice_lengths_A": [5.427, 5.427, 5.427], "face": "(110)", "cells_in_the_ending": 1, "outer_planes_before_relaxing": "CaF₂, CaF₂ at 1.9 Å", "on_the_relaxed_bare_face": "each element's outermost atom lies at a depth of 0.0 Å for F and 0.2 Å for Ca", "hse06_gap_eV": 9.49, "r2scan_rvv10_gap_without_spin_orbit_coupling_eV": 7.94, "spin_orbit_coupling_included": false, "bare_ionisation_energy_eV": 8.78, "bare_electron_affinity_eV": -0.71}, "film": {"formula": "InAs", "space_group": "F-43m", "lattice_lengths_A": [6.088, 6.088, 6.088], "face": "(110)", "cells_in_the_ending": 1, "outer_planes_before_relaxing": "InAs, InAs at 2.2 Å", "on_the_relaxed_bare_face": "each element's outermost atom lies at a depth of 0.0 Å for As and 0.7 Å for In", "note": "The lattice lengths are the unstrained crystal's, and the bare levels the strained film's.", "hse06_gap_eV": 0.29, "r2scan_rvv10_gap_without_spin_orbit_coupling_eV": 0.12, "spin_orbit_coupling_included": true, "bare_ionisation_energy_eV": 5.2, "bare_electron_affinity_eV": 4.91}, "fit": "3 cells of InAs(110) on 4 of CaF₂(110), with [1-1-2] along [1-10], in 83.3 Å² and 186 atoms; the film is strained by +2.9% and +2.9% in the plane and −2.0% along its normal", "values": {"valence_offset_eV": 5.84, "conduction_offset_eV": -3.36, "work_of_separation_J_per_m2": 0.3, "shortest_distance_across_A": 2.13, "interface_dipole_eV": 2.26, "alignment": "straddling (type I), with the lower conduction edge in InAs and the higher valence edge in InAs"}, "standard_errors": {}, "definitions": {"valence_offset_eV": "The film's valence edge less the substrate's.", "conduction_offset_eV": "The film's conduction edge less the substrate's.", "work_of_separation_J_per_m2": "The energy to part the interface into two relaxed slabs, with the film still strained.", "shortest_distance_across_A": "The shortest distance between an atom of the substrate and one of the film.", "interface_dipole_eV": "How far joining raises the film's levels against the substrate's, from where a common vacuum level puts them."}, "search": ["the learned potential PET-MAD, with D3's dispersion, relaxed 32 placings, and has a work of separation of 0.43 J/m² for this one", "CaF₂ ends, before relaxing and in one cell of its face, in CaF₂, CaF₂ at 1.9 Å", "InAs ends, before relaxing and in one cell of its face, in InAs, InAs at 2.2 Å"], "other_endings": [], "bonding": "shortest distance across 2.13 Å (In–F, the film's atom first); contacts within 1.17 times their covalent radii and 0.7 Å of both atoms' shortest: In–F 2.4 per nm² at 2.13–2.16 Å, As–Ca 2.4 per nm² at 3.06–3.10 Å", "structure": {"cell_A": [[7.675, 0.0, 0.0], [0.0, 10.854, 0.0], [0.0, 0.0, 56.0]], "symbols": "Ca F F Ca F F Ca F F Ca F F Ca F F Ca F F Ca F F Ca F F Ca F F Ca F F Ca F F Ca F F Ca F F Ca F F Ca F F Ca F F Ca F F Ca F F Ca F F Ca F F Ca F F Ca F F Ca F F Ca F F Ca F F Ca F F Ca F F Ca F F Ca F F Ca F F Ca F F Ca F F Ca F F Ca F F Ca F F Ca F F Ca F F Ca F F Ca F F Ca F F In As In As In As In As In As In As In As In As In As In As In As In As In As In As In As In As In As In As In As In As In As In As In As In As In As In As In As In As In As In As In As In As In As", "substrate_atoms": 120, "positions_from_the_learned_potential_A": [[1.92, 2.71, 7.39], [0.0, 4.0, 7.21], [0.0, 1.43, 7.2], [0.0, 10.85, 9.06], [1.92, 1.35, 9.16], [1.92, 4.08, 9.16], [1.92, 2.71, 11.08], [0.0, 4.07, 11.05], [0.0, 1.35, 11.04], [0.0, 0.0, 12.97], [1.92, 1.36, 12.97], [1.92, 4.07, 12.97], [1.92, 2.71, 14.89], [0.0, 4.07, 14.89], [0.0, 1.36, 14.89], [0.0, 0.0, 16.81], [1.92, 1.36, 16.81], [1.92, 4.07, 16.81], [1.92, 2.71, 18.73], [0.0, 4.07, 18.73], [0.0, 1.36, 18.73], [0.02, 10.83, 20.63], [1.94, 1.39, 20.65], [1.9, 4.12, 20.71], [1.91, 2.8, 22.52], [7.48, 4.06, 22.68], [0.16, 1.35, 22.66], [7.61, 10.78, 24.47], [1.09, 0.76, 26.17], [1.87, 4.08, 24.37], [1.92, 8.14, 7.39], [0.0, 9.43, 7.21], [0.0, 6.85, 7.2], [0.0, 5.43, 9.06], [1.92, 6.78, 9.16], [1.92, 9.5, 9.16], [1.92, 8.14, 11.08], [0.0, 9.5, 11.05], [0.0, 6.78, 11.04], [0.0, 5.43, 12.97], [1.92, 6.78, 12.97], [1.92, 9.5, 12.97], [1.92, 8.14, 14.89], [0.0, 9.5, 14.89], [0.0, 6.78, 14.89], [0.0, 5.43, 16.81], [1.92, 6.78, 16.81], [1.92, 9.5, 16.81], [1.92, 8.14, 18.73], [0.0, 9.5, 18.73], [0.0, 6.78, 18.73], [7.65, 5.45, 20.62], [1.91, 6.81, 20.66], [1.93, 9.52, 20.68], [1.92, 8.22, 22.61], [7.62, 9.48, 22.56], [0.04, 6.79, 22.55], [0.11, 5.47, 24.43], [1.85, 6.85, 24.48], [2.0, 9.89, 24.26], [5.76, 2.71, 7.39], [3.84, 4.0, 7.21], [3.84, 1.43, 7.2], [3.84, 10.85, 9.06], [5.76, 1.35, 9.16], [5.76, 4.08, 9.16], [5.76, 2.71, 11.08], [3.84, 4.07, 11.05], [3.84, 1.35, 11.04], [3.84, 0.0, 12.97], [5.76, 1.36, 12.97], [5.76, 4.07, 12.97], [5.76, 2.71, 14.89], [3.84, 4.07, 14.89], [3.84, 1.36, 14.89], [3.84, 0.0, 16.81], [5.76, 1.36, 16.81], [5.76, 4.07, 16.81], [5.76, 2.71, 18.73], [3.84, 4.07, 18.73], [3.84, 1.36, 18.73], [3.83, 10.82, 20.63], [5.75, 1.31, 20.73], [5.75, 4.03, 20.65], [5.72, 2.62, 22.53], [3.95, 4.09, 22.63], [3.68, 1.36, 22.74], [4.05, 10.75, 24.48], [5.81, 1.32, 24.35], [4.4, 4.03, 25.78], [5.76, 8.14, 7.39], [3.84, 9.43, 7.21], [3.84, 6.85, 7.2], [3.84, 5.43, 9.06], [5.76, 6.78, 9.16], [5.76, 9.5, 9.16], [5.76, 8.14, 11.08], [3.84, 9.5, 11.05], [3.84, 6.78, 11.04], [3.84, 5.43, 12.97], [5.76, 6.78, 12.97], [5.76, 9.5, 12.97], [5.76, 8.14, 14.89], [3.84, 9.5, 14.89], [3.84, 6.78, 14.89], [3.84, 5.43, 16.81], [5.76, 6.78, 16.81], [5.76, 9.5, 16.81], [5.76, 8.14, 18.73], [3.84, 9.5, 18.73], [3.84, 6.78, 18.73], [3.84, 5.46, 20.62], [5.75, 6.76, 20.68], [5.77, 9.47, 20.65], [5.78, 8.07, 22.63], [3.96, 9.5, 22.57], [3.79, 6.83, 22.54], [3.65, 5.53, 24.4], [5.74, 6.37, 24.39], [5.82, 9.38, 24.6], [4.96, 3.49, 48.09], [7.27, 4.57, 48.8], [0.77, 3.75, 46.56], [0.72, 1.06, 46.47], [4.63, 3.74, 44.35], [7.16, 4.66, 44.4], [0.78, 3.75, 42.27], [0.74, 1.06, 42.27], [4.62, 3.75, 40.16], [7.14, 4.68, 40.16], [0.78, 3.75, 38.05], [3.3, 4.68, 38.05], [4.62, 3.75, 35.94], [7.14, 4.68, 35.94], [0.78, 3.75, 33.83], [0.74, 1.06, 33.83], [4.63, 3.76, 31.71], [7.18, 4.66, 31.7], [0.85, 3.76, 29.55], [0.65, 1.09, 29.72], [4.92, 3.51, 27.74], [7.31, 4.64, 27.38], [7.52, 7.1, 48.09], [2.15, 8.19, 48.8], [3.33, 7.36, 46.56], [3.28, 4.68, 46.47], [7.18, 7.36, 44.35], [2.04, 8.28, 44.4], [3.34, 7.37, 42.27], [3.3, 4.68, 42.27], [7.17, 7.37, 40.16], [2.02, 8.3, 40.16], [3.34, 7.37, 38.05], [5.86, 8.3, 38.05], [7.17, 7.37, 35.94], [2.02, 8.3, 35.94], [3.34, 7.37, 33.83], [3.3, 4.68, 33.83], [7.19, 7.34, 31.76], [2.04, 8.27, 31.72], [3.31, 7.36, 29.54], [3.36, 4.67, 29.57], [7.53, 7.17, 28.05], [2.14, 8.25, 27.35], [2.4, 10.72, 48.09], [4.71, 0.95, 48.8], [5.89, 0.13, 46.56], [5.84, 8.3, 46.47], [2.07, 0.12, 44.35], [4.6, 1.04, 44.4], [5.9, 0.13, 42.27], [5.86, 8.3, 42.27], [2.06, 0.13, 40.16], [4.58, 1.06, 40.16], [5.9, 0.13, 38.05], [0.74, 1.06, 38.05], [2.06, 0.13, 35.94], [4.58, 1.06, 35.94], [5.9, 0.13, 33.83], [5.86, 8.3, 33.83], [2.05, 0.12, 31.74], [4.57, 1.06, 31.73], [5.83, 0.12, 29.58], [5.82, 8.3, 29.67], [2.13, 0.02, 27.87], [4.6, 0.89, 27.41]], "relaxed_positions_A": [[1.92, 2.71, 7.39], [0.0, 4.0, 7.21], [0.0, 1.43, 7.2], [0.0, 10.85, 9.06], [1.92, 1.35, 9.16], [1.92, 4.08, 9.16], [1.92, 2.71, 11.08], [0.0, 4.07, 11.05], [0.0, 1.35, 11.04], [0.0, 0.0, 12.97], [1.92, 1.36, 12.97], [1.92, 4.07, 12.97], [1.92, 2.71, 14.89], [0.0, 4.07, 14.89], [0.0, 1.36, 14.89], [0.0, 0.0, 16.81], [1.92, 1.36, 16.81], [1.92, 4.07, 16.81], [1.92, 2.71, 18.73], [0.0, 4.07, 18.73], [0.0, 1.36, 18.73], [0.01, 10.84, 20.66], [1.93, 1.39, 20.62], [1.89, 4.1, 20.69], [1.91, 2.79, 22.53], [7.48, 4.06, 22.65], [0.18, 1.34, 22.65], [7.61, 10.75, 24.48], [1.27, 0.79, 26.0], [1.87, 4.12, 24.31], [1.92, 8.14, 7.39], [0.0, 9.43, 7.21], [0.0, 6.85, 7.2], [0.0, 5.43, 9.06], [1.92, 6.78, 9.16], [1.92, 9.5, 9.16], [1.92, 8.14, 11.08], [0.0, 9.5, 11.05], [0.0, 6.78, 11.04], [0.0, 5.43, 12.97], [1.92, 6.78, 12.97], [1.92, 9.5, 12.97], [1.92, 8.14, 14.89], [0.0, 9.5, 14.89], [0.0, 6.78, 14.89], [0.0, 5.43, 16.81], [1.92, 6.78, 16.81], [1.92, 9.5, 16.81], [1.92, 8.14, 18.73], [0.0, 9.5, 18.73], [0.0, 6.78, 18.73], [7.65, 5.44, 20.63], [1.91, 6.79, 20.61], [1.93, 9.52, 20.65], [1.92, 8.21, 22.57], [7.6, 9.47, 22.53], [0.04, 6.78, 22.5], [0.1, 5.48, 24.42], [1.85, 6.84, 24.4], [1.98, 9.87, 24.14], [5.76, 2.71, 7.39], [3.84, 4.0, 7.21], [3.84, 1.43, 7.2], [3.84, 10.85, 9.06], [5.76, 1.35, 9.16], [5.76, 4.08, 9.16], [5.76, 2.71, 11.08], [3.84, 4.07, 11.05], [3.84, 1.35, 11.04], [3.84, 0.0, 12.97], [5.76, 1.36, 12.97], [5.76, 4.07, 12.97], [5.76, 2.71, 14.89], [3.84, 4.07, 14.89], [3.84, 1.36, 14.89], [3.84, 0.0, 16.81], [5.76, 1.36, 16.81], [5.76, 4.07, 16.81], [5.76, 2.71, 18.73], [3.84, 4.07, 18.73], [3.84, 1.36, 18.73], [3.83, 10.83, 20.65], [5.75, 1.33, 20.72], [5.75, 4.04, 20.62], [5.71, 2.63, 22.55], [3.94, 4.09, 22.59], [3.67, 1.34, 22.7], [4.02, 10.72, 24.48], [5.8, 1.24, 24.26], [4.52, 3.95, 25.6], [5.76, 8.14, 7.39], [3.84, 9.43, 7.21], [3.84, 6.85, 7.2], [3.84, 5.43, 9.06], [5.76, 6.78, 9.16], [5.76, 9.5, 9.16], [5.76, 8.14, 11.08], [3.84, 9.5, 11.05], [3.84, 6.78, 11.04], [3.84, 5.43, 12.97], [5.76, 6.78, 12.97], [5.76, 9.5, 12.97], [5.76, 8.14, 14.89], [3.84, 9.5, 14.89], [3.84, 6.78, 14.89], [3.84, 5.43, 16.81], [5.76, 6.78, 16.81], [5.76, 9.5, 16.81], [5.76, 8.14, 18.73], [3.84, 9.5, 18.73], [3.84, 6.78, 18.73], [3.84, 5.45, 20.63], [5.75, 6.76, 20.64], [5.77, 9.49, 20.61], [5.77, 8.06, 22.61], [3.97, 9.48, 22.53], [3.78, 6.82, 22.51], [3.66, 5.53, 24.41], [5.74, 6.38, 24.29], [5.81, 9.35, 24.55], [4.97, 3.49, 48.03], [7.28, 4.57, 48.74], [0.78, 3.75, 46.5], [0.73, 1.07, 46.41], [4.64, 3.75, 44.29], [7.17, 4.67, 44.34], [0.79, 3.75, 42.21], [0.75, 1.07, 42.21], [4.63, 3.75, 40.1], [7.15, 4.68, 40.1], [0.79, 3.75, 37.99], [3.31, 4.68, 37.99], [4.63, 3.75, 35.88], [7.15, 4.68, 35.88], [0.79, 3.75, 33.77], [0.75, 1.07, 33.77], [4.64, 3.77, 31.65], [7.19, 4.67, 31.63], [0.87, 3.76, 29.5], [0.68, 1.1, 29.64], [4.95, 3.49, 27.64], [7.33, 4.64, 27.32], [7.53, 7.11, 48.03], [2.16, 8.19, 48.74], [3.34, 7.37, 46.5], [3.29, 4.69, 46.41], [7.2, 7.36, 44.29], [2.06, 8.28, 44.34], [3.35, 7.37, 42.21], [3.31, 4.68, 42.21], [7.19, 7.37, 40.1], [2.03, 8.3, 40.1], [3.35, 7.37, 37.99], [5.87, 8.3, 37.99], [7.19, 7.37, 35.88], [2.03, 8.3, 35.88], [3.35, 7.37, 33.77], [3.31, 4.68, 33.77], [7.2, 7.35, 31.7], [2.05, 8.28, 31.65], [3.31, 7.37, 29.47], [3.38, 4.67, 29.47], [7.53, 7.19, 27.98], [2.15, 8.26, 27.26], [2.42, 10.73, 48.03], [4.72, 0.96, 48.74], [5.9, 0.14, 46.5], [5.85, 8.31, 46.41], [2.08, 0.13, 44.29], [4.61, 1.05, 44.34], [5.91, 0.14, 42.21], [5.87, 8.3, 42.21], [2.07, 0.14, 40.1], [4.59, 1.07, 40.1], [5.91, 0.14, 37.99], [0.75, 1.07, 37.99], [2.07, 0.14, 35.88], [4.59, 1.07, 35.88], [5.91, 0.14, 33.77], [5.87, 8.3, 33.77], [2.07, 0.13, 31.69], [4.58, 1.07, 31.68], [5.85, 0.13, 29.54], [5.83, 8.31, 29.61], [2.19, 0.03, 27.81], [4.66, 0.88, 27.34]], "largest_force_eV_per_A": 0.074}, "notes_on_the_results": {"warnings": ["r²SCAN all but closes InAs's gap, so its edges are less sure.", "The joined cell has rearranged, moving an atom of F in CaF₂ by 1.7 Å, and another search could end elsewhere.", "The crystals have begun to react or mix, and the values include that. These atoms have lost at least half of their shortest bonds to their own crystal, and are bonded to the other: 2 F of CaF₂ (from Ca to In)."]}, "run_times": ["structure search with the learned potential PET-MAD and D3 (186 atoms): 339 s on 16 vCPUs (AMD EPYC).", "r²SCAN+rVV10 potentials and edges of a bulk crystal in our DFT code, 2 runs (2 to 3 atoms): 4 to 9 s each on 16 vCPUs (AMD EPYC, Intel Xeon).", "HSE06 band edges of a bulk crystal in our DFT code, 2 runs (2 to 3 atoms): 5 to 6 s each on 16 vCPUs (AMD EPYC, Intel Xeon).", "r²SCAN+rVV10 relaxation of a slab in our DFT code, 3 runs (66 to 186 atoms): 120 to 1,035 s each on 16 vCPUs (AMD EPYC, Intel Xeon).", "r²SCAN+rVV10 single point of a slab in our DFT code, 3 runs (66 to 186 atoms): 82 to 477 s each on 16 vCPUs (AMD EPYC, Intel Xeon)."]}